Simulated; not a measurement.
{"material": "P-4m2 AlInP₂(112) [zincblende (110)] on Pca2₁ Bi₂WO₆(100)", "family": "junctions of semiconductors and insulators", "design": {"substrate": "Bi2WO6", "film": "AlInP2", "fit": 1}, "method": "Our DFT code. r²SCAN+rVV10 with PAW at 480 eV and a dipole correction, on two stoichiometric slabs that meet at one interface, in vacuum. A metal's slab is about 12 Å thick, and another's about 18 to 22 Å, or less in the densest crystals. The learned potential PET-MAD, with D3, thins the strained film, relaxes each slab's far face, and searches the placings of a few stored endings. It moves a magnetic metal, and some other magnets, only as a whole, and those thin as a usual metal does. For up to three pairs of endings, DFT then relaxes up to 6 Å on each side of the interface, with the rest of the film rigid, and the same atoms of each slab alone. The values are those of the pair with the highest work of separation less the cost of its two cuts, which is the potential's less what the bare slabs gain in DFT. Band edges are the unstrained bulk crystals' in HSE06, plus spin–orbit shifts from r²SCAN in VASP where an element is as heavy as Cu (in a magnet, only with Se, Br, Te or I). They are lined up by the atoms' potentials in each slab's middle, and followed to the interface along any field there. Where a metal's carriers enter r²SCAN's own bands, they are read just behind the relaxed atoms. The crystals were relaxed once beforehand in VASP's r²SCAN+rVV10, and PET-MAD ranked their faces.", "check_against_measurements": {"summary": "The valence offsets were compared with published measurements on 103 pairs, whatever face was measured, and the conduction offsets on 40, many of them derived from measured gaps. They were 0.91 and 0.93 eV off (root mean square). Half of the valence offsets were within 0.38 eV, but 19 missed by over 1 eV, and the worst by 3.9 eV. Sorted afterwards, those with a face that is said to be made neutral by a partly filled plane, or with a warning of a field, did no better than predicting no change, and those with a gap of over 6 eV were about 1.2 eV off. The work and the dipole are unchecked. About a fifth of the library was added after this comparison: most of its magnets, ordered alloys and semimetals, every crystal of over 24 atoms, and those with Pr, Nd or a noble gas.", "properties": {"valence offset": {"bar": "missed, with a mean error in a change of 0.92 eV, against a bar of 0.35 and 1.76 for predicting no change", "least_change_taken_as_resolved": "0.95 eV"}, "conduction offset": {"bar": "missed, with a mean error in a change of 0.70 eV, against a bar of 0.35 and 1.42 for predicting no change", "least_change_taken_as_resolved": "0.95 eV"}}}, "no_result": "The band edges of bulk Bi₂WO₆ couldn't be calculated, so no DFT was run on the interface. The electrons did not reach self-consistency.", "run_times": ["r²SCAN+rVV10 potentials and edges of a bulk crystal in our DFT code, 2 runs (4 to 36 atoms): 5 to 12 s each on 16 vCPUs (AMD EPYC).", "HSE06 band edges of a bulk crystal in our DFT code (36 atoms): 23 s on 60 vCPUs (AMD EPYC).", "HSE06 band edges of a bulk crystal in our DFT code (4 atoms): 7 s on 16 vCPUs (AMD EPYC).", "structure search with the learned potential PET-MAD and D3 (198 atoms): 1,334 s on 16 vCPUs (AMD EPYC)."]}